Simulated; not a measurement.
{"formula": "FrAg2F7", "space_group": "C2/c", "property": "orbital make-up of the electronic states", "method": {"name": "r²SCAN, with Löwdin's projections of the states", "program": "our DFT code", "known_error": "In our tests on 61 crystals, our DFT code and VASP agreed within 0.05 eV on a centre and 1 point on a share nine times in ten, but another choice of orbitals often changes a share by 10 to 60% of itself, and typically moves a centre by 0.1 eV, or by 0.3 for an early metal's d and 0.7 for a metal's p."}, "notes": ["Our DFT code projects the states on free atoms' orbitals, made orthogonal by Löwdin's method, and our own script averages over energy, so counts and shares are approximate.", "A shell's centre is the mean energy of the middle 80% of its filled states, over all its element's atoms, and its marks are the means around their 10% and 90% points. Its count includes its share of the bonds, so a formally empty shell has one too.", "What a shell has below the lowest energy that is counted, as in the 2s bands of N, O and F, is left out, so its count can be short.", "Energies are from the valence-band top, and states are counted down to −12 eV. A shell may have gaps between its marks, so its centre is a mean and needn't be a level. Weight in a distant band can pull a mark far out, and the centre too.", "The shares of the highest filled and the lowest empty state are means over any states that are degenerate with them. Those within 0.3 eV can differ, since a flatter band nearby can outweigh that state.", "The rest of the states lies in shells that aren't named, such as most elements' outer s, or in no orbital, as between the atoms. Most metals' empty p shells aren't projected on, so their neighbours' counts and shares take in part of that weight.", "The values leave out spin–orbit coupling.", "The remaining notes are on the crystal's structure and ground state.", "Nearly all the compounds of Fr from which the hull is built are copies of like elements' compounds, so a missing competing phase is likelier than usual.", "In our tests on oxides and fluorides of Cu or Ag that is beyond divalent, the gap in r²SCAN was typically 45 to 65% narrower than HSE06's, which may itself be too wide."], "values": {"filled_shells": {"Ag 4d": {"electrons_per_atom": 8.9, "centre_eV": -3.13, "lower_mark_eV": -5.5, "upper_mark_eV": -0.5}, "F 2p": {"electrons_per_atom": 5.6, "centre_eV": -2.23, "lower_mark_eV": -4.9, "upper_mark_eV": -0.6}}, "shares_within_0.3_eV_of_the_valence_band_top_percent": {"F 2p": 58, "Ag 4d": 38, "the rest": 3}, "shares_within_0.3_eV_of_the_conduction_band_bottom_percent": {"F 2p": 52, "Ag 4d": 44, "the rest": 4}, "shares_of_the_highest_filled_state_percent": {"F 2p": 58, "Ag 4d": 40, "the rest": 2}, "shares_of_the_lowest_empty_state_percent": {"F 2p": 52, "Ag 4d": 44, "the rest": 4}}, "structure": {"cell": {"a": 11.492, "b": 10.871, "c": 6.751, "beta": 119.77}, "sites": [["Fr", "4e", 0, 0.1917, 0.25], ["Ag", "8f", 0.1798, 0.3952, 0.8664], ["F", "4e", 0, 0.6843, 0.25], ["F", "8f", 0.1465, 0.0369, 0.0248], ["F", "8f", 0.1254, 0.463, 0.4678], ["F", "8f", 0.235, 0.2491, 0.774]], "relaxed_in": "r²SCAN", "starting_structure": "a guess, made by putting other elements into another crystal's structure, with its cell estimated from like compounds, by learned potentials and a fit to DFT's volumes"}, "ground_state": {"method": "r²SCAN", "program": "our DFT code", "energy_above_hull_meV_per_atom": 0, "magnetic_order": "none"}, "run_times": {"this_property": ["Our DFT code, r²SCAN single point with density of states (20 atoms, 80 k-points, 640-point k-mesh for the density of states): 1.7 min on 16 vCPUs (Intel Xeon)."]}}